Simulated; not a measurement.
{"property": "wetting of a surface by a metal: the energies of its first pseudomorphic layers", "metal": "Hf", "substrate": "bare TiN(111), ending in Ti", "series": ["Whole layers on bare TiN(111), ending in Ti, by the metal", "Whole layers of Hf, by the substrate"], "slab": "The slab was cut from the bulk crystal, with 7 atomic layers, of which 4 are Ti. The lowest 3 are held at the bulk's places. A held layer of O covers its back. Its cell has 8 atoms. This slab's lowest state is magnetic in r²SCAN+rVV10, and more weakly so in RPBE, which wasn't checked against a measurement.", "method": "Plane-wave PAW DFT, with a dipole correction, a 16×16 k-mesh and 0.15 eV of Gaussian smearing, from which the energies are extrapolated to none. r²SCAN+rVV10 (cutoff 570 eV) chose the structures. PBEsol (510 eV), rev-vdW-DF2 (510 eV) and RPBE (510 eV) relaxed those again wherever they give a value, with no wider search. All are on r²SCAN+rVV10's lattice. In the DFT code each final energy had a search for lower electronic states with collinear spins, which doesn't try every magnetic order. There is no spin–orbit, zero-point or thermal term, and no vibrations were calculated. The free atom is in each method's lowest state, which needn't be the real atom's.", "search": "Each layer has one atom in the face's smallest cell. It was relaxed from several symmetric places on each of the lowest stacks so far. Each method then relaxed the best again from a shifted start with no symmetry, while the other places may be saddles. The face's smallest cell allows nothing with a longer period, such as a slightly denser or looser layer, a dislocation, a ripple, or an alloy or antiferromagnetic order within a layer, any of which could lie lower. The clean face is unreconstructed too, which favours wetting where the real one reconstructs.", "definitions": "A layer's energy is the best stack's with it less the best without it, for each atom, over the unstrained bulk metal. If the first is negative, a whole layer is lower than large islands on this bare surface, so the metal wets it in equilibrium. If it's positive, this pseudomorphic layer alone doesn't wet.", "known_errors": "This method missed our own mark against measurements. In r²SCAN+rVV10 the first layer's sign gave the observed growth in 29 of 35 pairs, and wrongly said 'wets' in 1 and 'does not wet' in 5, while guessing that metals alone are wetted gets 29. Most of the latter misses are cobalt's. Real growth needn't be in equilibrium, and no nitride or carbide was among those pairs. On twelve of their own faces, metals' layers, which should be zero, were within 0.04 eV of it (about 1% of their cohesive energies). The smallest cell can hold a layer that isn't stable. ", "doubts": ["Some of these results are doubtful; see the notes after them."], "layers'_energies_over_the_bulk_metal_eV": {"layer 1": {"r²SCAN+rVV10": -0.03, "PBEsol": -0.07, "rev-vdW-DF2": -0.09, "RPBE": 0.0}, "layer 2": {"r²SCAN+rVV10": 0.16, "PBEsol": 0.09, "rev-vdW-DF2": 0.13, "RPBE": 0.22}, "layer 3": {"r²SCAN+rVV10": 0.17, "PBEsol": 0.11, "rev-vdW-DF2": 0.13, "RPBE": 0.22}}, "agreement_on_the_sign": {"layer 1": "too close to tell, as a value is within 0.04 eV of zero", "layer 2": "all 4 methods agree", "layer 3": "all 4 methods agree"}, "first_layer's_change_of_the_surface_energy_J_per_m2": {"r²SCAN+rVV10": -0.07, "PBEsol": -0.14, "rev-vdW-DF2": -0.18, "RPBE": 0.0}, "first_layer's_binding_against_free_atoms_eV": {"r²SCAN+rVV10": 6.72, "PBEsol": 7.13, "rev-vdW-DF2": 6.57, "RPBE": 5.89}, "free_atom's_unpaired_electrons": {"r²SCAN+rVV10": 2.0, "PBEsol": 2.0, "rev-vdW-DF2": 2.0, "RPBE": 2.0}, "bulk_metal_cohesive_energy_eV": {"r²SCAN+rVV10": 6.69, "PBEsol": 7.06, "rev-vdW-DF2": 6.48, "RPBE": 5.89}, "in_r²SCAN+rVV10": {"surface_cell_ang": [[2.587, -1.494], [0.0, 2.987]], "bulk_metal": "hcp, with a = 3.186 Å and c = 5.025 Å", "principal_strains_of_the_layers_percent": {"against its own hcp (0001)": [-6.3, -6.3]}, "clean_slab": {"work_function_eV": 4.57}, "with 1 layer": {"neighbours_beneath_from_the_first_layer_up": ["3 Ti at 3.03 Å, and straight above Ti at a depth of 4.88 Å"], "top_layer's_other_places_over_this_one_eV": {"3 Ti at 3.06 Å, and straight above N at a depth of 3.70 Å": 0.12, "1 Ti at 2.75 Å, and straight above Ti at a depth of 2.75 Å": 0.62}, "bader_charges_from_the_first_layer_up_e": [-0.33], "Hirshfeld_moments_from_the_first_layer_up_muB": [0.35], "top_layer's_d_band_centre_within_-10_to_8_eV_of_the_Fermi_level_eV": 1.79, "work_function_eV": 4.56, "atoms_ang": ["O 0.000 0.000 2.000", "Ti 1.725 0.000 2.950", "N 0.862 1.494 4.170", "Ti 0.000 0.000 5.389", "N 1.725 0.000 6.621", "Ti 0.862 1.494 7.844", "N 0.000 0.000 9.064", "Ti 1.725 0.000 10.240", "Hf 3.449 -2.987 12.729"]}, "with 2 layers": {"neighbours_beneath_from_the_first_layer_up": ["3 Ti at 3.09 Å, and straight above Ti at a depth of 4.93 Å", "3 Hf at 3.05 Å, and straight above Ti at a depth of 5.08 Å"], "Hirshfeld_moments_from_the_first_layer_up_muB": [0.0, 0.37], "top_layer's_d_band_centre_within_-10_to_8_eV_of_the_Fermi_level_eV": 1.73, "work_function_eV": 4.7, "atoms_ang": ["O 0.000 0.000 2.000", "Ti 1.725 0.000 2.950", "N 0.862 1.494 4.170", "Ti 0.000 0.000 5.389", "N 1.725 0.000 6.627", "Ti 0.862 1.494 7.858", "N 0.000 0.000 9.073", "Ti 1.725 0.000 10.228", "Hf 3.450 -2.987 12.791", "Hf 4.312 -4.481 15.307"]}, "with 3 layers": {"neighbours_beneath_from_the_first_layer_up": ["3 Ti at 3.07 Å, and straight above Ti at a depth of 4.91 Å", "3 Hf at 3.18 Å, and straight above Ti at a depth of 5.22 Å", "2 Hf at 3.05 Å and 1 Hf at 3.06 Å, and straight above Hf at a depth of 5.20 Å"], "Hirshfeld_moments_from_the_first_layer_up_muB": [0.05, 0.02, 0.52], "top_layer's_d_band_centre_within_-10_to_8_eV_of_the_Fermi_level_eV": 1.73, "work_function_eV": 4.62, "atoms_ang": ["O 0.000 0.000 2.000", "Ti 1.725 0.000 2.950", "N 0.862 1.494 4.170", "Ti 0.000 0.000 5.389", "N 1.725 0.000 6.623", "Ti 0.862 1.494 7.851", "N 0.000 0.000 9.064", "Ti 1.725 0.000 10.225", "Hf 3.449 -2.987 12.765", "Hf 4.311 -4.481 15.441", "Hf 6.035 -7.469 17.963"]}}, "notes_on_the_results": {"doubts": ["The clean slab is magnetic in r²SCAN+rVV10, PBEsol, rev-vdW-DF2 and RPBE, which may be an artefact, and the energies there include whatever of that magnetism the metal quenches."]}, "run_times": ["r²SCAN+rVV10 relaxation of a clean slab (8 atoms): 151 s on 16 vCPUs (AMD EPYC).", "r²SCAN+rVV10 relaxation of whole layers, with the search for lower states, in the DFT code, 26 runs (9 to 11 atoms): 158 to 1,428 s each on 8 vCPUs (AMD EPYC, Intel Xeon).", "r²SCAN+rVV10 relaxation of whole layers from a shifted start, with no symmetry, in the DFT code, 3 runs (9 to 11 atoms): 184 to 284 s each on 8 vCPUs (AMD EPYC).", "PBEsol relaxation of a clean slab (8 atoms): 11 s on 16 vCPUs (AMD EPYC).", "PBEsol relaxation of whole layers, with the search for lower states, in the DFT code, 3 runs (9 to 11 atoms): 108 to 354 s each on 8 vCPUs (AMD EPYC).", "PBEsol relaxation of whole layers from a shifted start, with no symmetry, in the DFT code, 3 runs (9 to 11 atoms): 112 to 267 s each on 8 vCPUs (AMD EPYC).", "rev-vdW-DF2 relaxation of a clean slab (8 atoms): 10 s on 16 vCPUs (AMD EPYC).", "rev-vdW-DF2 relaxation of whole layers, with the search for lower states, in the DFT code, 3 runs (9 to 11 atoms): 93 to 463 s each on 8 vCPUs (AMD EPYC, Intel Xeon).", "rev-vdW-DF2 relaxation of whole layers from a shifted start, with no symmetry, in the DFT code, 3 runs (9 to 11 atoms): 130 to 228 s each on 8 vCPUs (AMD EPYC).", "RPBE relaxation of a clean slab (8 atoms): 12 s on 16 vCPUs (AMD EPYC).", "RPBE relaxation of whole layers, with the search for lower states, in the DFT code, 3 runs (9 to 11 atoms): 138 to 647 s each on 8 vCPUs (AMD EPYC).", "RPBE relaxation of whole layers from a shifted start, with no symmetry, in the DFT code, 3 runs (9 to 11 atoms): 138 to 260 s each on 8 vCPUs (AMD EPYC).", "r²SCAN+rVV10 single point of a clean slab, with the search for lower states, in the DFT code (8 atoms): 94 s on 16 vCPUs (AMD EPYC).", "r²SCAN+rVV10 states of a free atom in the DFT code (1 atoms): 61 s on 8 vCPUs (AMD EPYC).", "r²SCAN+rVV10 relaxation of a bulk metal in the DFT code (2 atoms): 36 s on 8 vCPUs (AMD EPYC).", "PBEsol single point of a clean slab, with the search for lower states, in the DFT code (8 atoms): 49 s on 16 vCPUs (AMD EPYC).", "PBEsol states of a free atom in the DFT code (1 atoms): 37 s on 8 vCPUs (AMD EPYC).", "PBEsol relaxation of a bulk metal in the DFT code (2 atoms): 17 s on 8 vCPUs (AMD EPYC).", "rev-vdW-DF2 single point of a clean slab, with the search for lower states, in the DFT code (8 atoms): 74 s on 16 vCPUs (AMD EPYC).", "rev-vdW-DF2 states of a free atom in the DFT code (1 atoms): 42 s on 8 vCPUs (AMD EPYC).", "rev-vdW-DF2 relaxation of a bulk metal in the DFT code (2 atoms): 24 s on 8 vCPUs (AMD EPYC).", "RPBE single point of a clean slab, with the search for lower states, in the DFT code (8 atoms): 52 s on 16 vCPUs (AMD EPYC).", "RPBE states of a free atom in the DFT code (1 atoms): 24 s on 8 vCPUs (AMD EPYC).", "RPBE relaxation of a bulk metal in the DFT code (2 atoms): 18 s on 8 vCPUs (AMD EPYC)."]}